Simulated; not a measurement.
{"formula": "ThTe2At2", "space_group": "C2/m", "property": "orbital make-up of the electronic states", "method": {"name": "r²SCAN+rVV10, with Löwdin's projections of the states", "program": "our DFT code", "known_error": "In our tests on 61 crystals, our DFT code and VASP agreed within 0.05 eV on a centre and 1 point on a share nine times in ten, but another choice of orbitals often changes a share by 10 to 60% of itself, and typically moves a centre by 0.1 eV, or by 0.3 for an early metal's d and 0.7 for a metal's p."}, "notes": ["Our DFT code projects the states on free atoms' orbitals, made orthogonal by Löwdin's method, and our own script averages over energy, so counts and shares are approximate.", "A shell's centre is the mean energy of the middle 80% of its filled states, over all its element's atoms, and its marks are the means around their 10% and 90% points. Its count includes its share of the bonds, so a formally empty shell has one too.", "Energies are from the valence-band top, and states are counted down to −12 eV, or −17 for Th 6d, Te 5s, Te 5p and At 6p. A shell may have gaps between its marks, so its centre is a mean and needn't be a level. Weight in a distant band can pull a mark far out, and the centre too.", "The shares of the highest filled and the lowest empty state are means over any states that are degenerate with them. Those within 0.3 eV can differ, since a flatter band nearby can outweigh that state.", "In reality the 5f states of Th are much changed by spin–orbit coupling and by correlation, which are left out, so their figures are only a rough guide.", "The rest of the states lies in shells that aren't named, such as most elements' outer s, or in no orbital, as between the atoms. Most metals' empty p shells aren't projected on, so their neighbours' counts and shares take in part of that weight.", "The d shell of Th is wide enough to take in part of the neighbours' states, so its weight in the filled states can be too high.", "The f shell of Th is empty in the free atom, so its count is mixed in from other states, and its weight in the filled states depends much on the projection.", "r²SCAN puts the empty f levels of Th too low, so their share of the lowest empty states can be too high.", "The remaining notes are on the crystal's structure and ground state.", "Nearly all the compounds of At from which the hull is built are copies of like elements' compounds, so a missing competing phase is likelier than usual.", "Spin–orbit coupling, left out unless a result names it, is strong in At. In our r²SCAN tests it raised four astatides' formation energies by 0.2 eV per At atom, lowered KAtF₄'s by as much, and narrowed the astatides' gaps by up to 0.9 eV.", "The ground state's two gaps alone don't show whether spin–orbit coupling has inverted the bands.", "Without spin–orbit coupling, a narrow gap in r²SCAN+rVV10 of a compound of Sb, Te, Hg or Tl can be too wide as well as too narrow.", "With spin–orbit coupling a gap in r²SCAN+rVV10 is usually too narrow, unless the bands are inverted, so it needn't be nearer the real one than the gap without."], "structure": {"cell": {"a": 7.813, "b": 14.514, "c": 7.918, "beta": 110.33}, "sites": [["Th", "4g", 0, 0.1408, 0], ["Te", "4i", 0.1291, 0, 0.3354], ["Te", "4i", 0.3369, 0, 0.1185], ["At", "8j", 0.2338, 0.2051, 0.7417]], "relaxed_in": "r²SCAN+rVV10", "starting_structure": "a guess, made by putting other elements into another crystal's structure, with its cell estimated from like compounds, by learned potentials and a fit to DFT's volumes"}, "values": {"filled_shells": {"Th 6d": {"electrons_per_atom": 2.5, "centre_eV": null, "lower_mark_eV": null, "upper_mark_eV": -0.7}, "Th 5f": {"electrons_per_atom": 0.6, "centre_eV": -1.19, "lower_mark_eV": -3.1, "upper_mark_eV": -0.2}, "Te 5s": {"electrons_per_atom": 1.8, "centre_eV": -10.38, "lower_mark_eV": -11.7, "upper_mark_eV": -7.1}, "Te 5p": {"electrons_per_atom": 4.1, "centre_eV": -1.97, "lower_mark_eV": -4.0, "upper_mark_eV": -0.3}, "At 6p": {"electrons_per_atom": 5.1, "centre_eV": -2.01, "lower_mark_eV": -3.4, "upper_mark_eV": -0.8}}, "shares_within_0.3_eV_of_the_valence_band_top_percent": {"Te 5p": 66, "At 6p": 15, "Th 6d": 9, "Th 5f": 8, "Te 5s": 1, "the rest": 1}, "shares_within_0.3_eV_of_the_conduction_band_bottom_percent": {"Te 5p": 78, "Th 6d": 5, "Th 5f": 5, "Te 5s": 5, "At 6p": 2, "the rest": 4}, "shares_of_the_highest_filled_state_percent": {"Te 5p": 68, "At 6p": 12, "Th 5f": 10, "Th 6d": 8, "Te 5s": 1, "the rest": 1}, "shares_of_the_lowest_empty_state_percent": {"Te 5p": 76, "Th 6d": 6, "Te 5s": 6, "Th 5f": 5, "At 6p": 2, "the rest": 5}}, "ground_state": {"method": "r²SCAN+rVV10", "program": "our DFT code", "energy_above_hull_meV_per_atom": 0, "magnetic_order": "none"}, "notes_on_the_results": {"notes": ["Part of Th 6d lies far down, among the s bands, which pull its lower mark down to −9.7 eV, and can pull its centre too, which comes out at −2.64 eV, so neither is given as a value.", "These states are calculated without spin–orbit coupling, which would split At 6p, Te 5p, Th 5f and Th 6d, and could mix or swap the make-up of the band edges."]}, "run_times": {"this_property": ["Our DFT code, r²SCAN+rVV10 single point with density of states (10 atoms, 4×4×4 k-mesh, 648-point k-mesh for the density of states): 30 s on 16 vCPUs (AMD EPYC)."]}}